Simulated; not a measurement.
{"material": "I4/mmm Y₂BiO₂(001) on I4/mcm AgAuF₄(100)", "family": "metals on semiconductors and insulators", "design": {"substrate": "AgAuF4", "film": "Y2BiO2", "fit": 1}, "method": "One abrupt interface between two stoichiometric slabs in vacuum, at 0 K, with the film strained to the substrate. Indices are on the axes of each space group's standard setting. Each crystal was relaxed beforehand in r²SCAN+rVV10 in VASP. The learned potential PET-MAD ranked its faces and endings, and with D3 chose the arrangement, and but for magnetic metals and some other magnets set the film's thinning and inner displacements and each slab's far face, which DFT holds as they are. r²SCAN+rVV10 in our DFT code (PAW, 480 eV, dipole correction) relaxed up to 6 Å on each side of the interface, and the same atoms of each slab alone, for up to three pairs of endings. The values are those of the pair with the highest work of separation less the cost of its two cuts, which is the potential's less what the bare slabs gain in DFT. Band edges are those of the unstrained bulk crystals in HSE06, plus any spin–orbit shift from r²SCAN in VASP, lined up by the atoms' potentials in each slab's middle, and followed to the interface along any field there.", "check_against_measurements": {"summary": "The barriers were compared with published measurements on 249 pairs, whatever face was measured and with a pair's two barriers related by its measured gap, and were 0.45 eV off for electrons and 0.53 for holes (root mean square), with the largest misses on wide gaps. Their differences between two substrates under one metal beat predicting none, though for electrons only narrowly without the gaps of over 5 eV, but those between two metals on one substrate didn't: they were 0.44 eV off against 0.38, though 70% of those measured at 0.2 eV or more had the right sign. The works were compared with those of 62 pairs, mostly from liquid drops on ceramics or glass and then raised by 28% (the median by which the solid metals' calculated surface energies exceed their liquids' measured surface tensions), and were 0.76 J/m² too high on average, most of all on nitrides, SiC and diamond, and their differences were worse than predicting none (1.04 against 0.54 J/m²). The dipole is unchecked. Where two metals' barriers were calculated to differ by 0.65 eV or more, the measured difference was typically a third of that, so a ranking of metals is the calculation's, and may not hold in real contacts. The 25 electron barriers that were calculated at 0.6 eV or less, with 1.5 eV or more for holes, were 0.5 eV too low on average. About a fifth of the library was added after this comparison: most of its magnets, ordered alloys and semimetals, every crystal of over 24 atoms, and those with Pr, Nd or a noble gas. Eleven electron barriers with those metals, seven of them Cr's, were then 0.77 eV off, or 0.43 without Cr on BN, which was 2.2 eV too low. Three more were stopped unfinished.", "properties": {"electron barrier": {"bar": "missed, with an error in a change of substrate of 0.63 eV, against a bar of 0.40 and 1.31 for predicting no change", "least_change_taken_as_resolved": "0.65 eV"}, "hole barrier": {"bar": "missed, with an error in a change of substrate of 0.80 eV, against a bar of 0.40 and 1.71 for predicting no change", "least_change_taken_as_resolved": "0.8 eV"}}, "failed": {"a barrier's change between two metals on one substrate": "an error of 0.44 eV, against a bar of 0.40 and 0.38 for predicting no change", "work of separation": "an error in a change of 1.04 J/m², against a bar of 0.45 and 0.54 for predicting no change"}}, "warnings": ["Nothing tests how far the two crystals would react in time, or whether this interface could be grown. Other faces, endings or oxygen contents can give very different values."], "caution": "Some of these results are doubtful; see the notes after them.", "substrate": {"formula": "AgAuF4", "space_group": "I4/mcm", "lattice_lengths_A": [5.623, 5.623, 10.803], "face": "(100)", "cells_in_the_ending": 1, "outer_planes_before_relaxing": "F₄, Ag₂Au₂ at 1.0 Å, F₄ at 2.0 Å, F₄ at 2.8 Å", "on_the_relaxed_bare_face": "each element's outermost atom lies at a depth of 0.0 Å for F, 0.9 Å for Au and 1.0 Å for Ag", "hse06_gap_eV": 2.3, "r2scan_rvv10_gap_without_spin_orbit_coupling_eV": 1.03, "spin_orbit_coupling_included": true, "bare_ionisation_energy_eV": 7.97, "bare_electron_affinity_eV": 5.67}, "film": {"formula": "Y2BiO2", "space_group": "I4/mmm", "lattice_lengths_A": [3.855, 3.855, 13.401], "face": "(001)", "cells_in_the_ending": 1, "outer_planes_before_relaxing": "Y, O₂ at 1.1 Å, Y at 2.2 Å", "on_the_relaxed_bare_face": "each element's outermost atom lies at a depth of 0.0 Å for Y, 0.9 Å for O and 4.2 Å for Bi", "note": "The lattice lengths are the unstrained crystal's, and the bare levels the strained film's.", "bare_work_function_eV": 3.97}, "fit": "4 cells of Y₂BiO₂(001) on 1 of AgAuF₄(100), with [1-10] along [010], in 60.7 Å² and 136 atoms; the film is strained by +3.1% and −0.9% in the plane and −0.5% along its normal", "values": {"electron_barrier_eV": 0.97, "hole_barrier_eV": 1.33, "work_of_separation_J_per_m2": 5.49, "shortest_distance_across_A": 2.25, "interface_dipole_eV": -2.67}, "standard_errors": {}, "definitions": {"electron_barrier_eV": "The substrate's conduction edge less the Fermi level.", "hole_barrier_eV": "The Fermi level less the substrate's valence edge.", "work_of_separation_J_per_m2": "The energy to part the interface into two relaxed slabs, with the film still strained.", "shortest_distance_across_A": "The shortest distance between an atom of the substrate and one of the film.", "interface_dipole_eV": "How far joining raises the film's levels against the substrate's, from where a common vacuum level puts them."}, "search": ["the learned potential PET-MAD, with D3's dispersion, relaxed 32 placings of 2 pairs of endings, and has a work of separation of 5.63 J/m² for this one", "AgAuF₄ ends, before relaxing and in one cell of its face, in F₄, Ag₂Au₂ at 1.0 Å, F₄ at 2.0 Å, F₄ at 2.8 Å", "Y₂BiO₂ ends, before relaxing and in one cell of its face, in Y, O₂ at 1.1 Å, Y at 2.2 Å"], "other_endings": [], "bonding": "shortest distance across 2.25 Å (Y–F, the film's atom first); contacts within 1.17 times their covalent radii and 0.7 Å of both atoms' shortest: Y–F 26.3 per nm² at 2.25–2.52 Å", "structure": {"cell_A": [[5.623, 0.0, 0.0], [0.0, 10.803, 0.0], [0.0, 0.0, 48.0]], "symbols": "F F F F Ag Ag Au Au F F F F F F F F Ag Ag Au Au F F F F F F F F Ag Ag Au Au F F F F F F F F Ag Ag Au Au F F F F F F F F Ag Ag Au Au F F F F F F F F Ag Ag Au Au F F F F F F F F Ag Ag Au Au F F F F F F F F Ag Ag Au Au F F F F Bi Y O O Y Bi Y O O Y Bi Y O O Y Bi Y O O Y Bi Y O O Y Bi Y O O Y Bi Y O O Y Bi Y O O Y", "substrate_atoms": 96, "positions_from_the_learned_potential_A": [[1.2, 6.76, 6.75], [4.45, 9.42, 6.75], [1.19, 4.03, 6.75], [4.43, 1.35, 6.75], [2.81, 2.69, 7.72], [2.81, 8.1, 7.73], [0.16, 5.4, 7.64], [5.47, 10.8, 7.64], [4.7, 4.04, 8.55], [0.91, 1.36, 8.55], [4.72, 6.76, 8.55], [0.93, 9.44, 8.55], [3.75, 1.38, 9.6], [1.87, 4.01, 9.6], [3.76, 9.42, 9.6], [1.87, 6.78, 9.6], [0.0, 8.1, 10.51], [5.62, 2.7, 10.51], [2.78, 10.8, 10.57], [2.85, 5.4, 10.57], [1.8, 9.42, 11.54], [3.82, 6.78, 11.53], [1.8, 1.38, 11.54], [3.82, 4.02, 11.54], [0.98, 6.78, 12.44], [4.64, 9.42, 12.44], [0.98, 4.02, 12.44], [4.64, 1.38, 12.44], [2.81, 2.7, 13.42], [2.81, 8.1, 13.42], [5.62, 5.4, 13.42], [5.62, 0.0, 13.42], [4.64, 4.02, 14.4], [0.98, 1.38, 14.4], [4.64, 6.78, 14.4], [0.98, 9.42, 14.4], [3.79, 1.38, 15.25], [1.83, 4.02, 15.25], [3.79, 9.42, 15.25], [1.83, 6.78, 15.25], [5.62, 8.1, 16.23], [5.62, 2.7, 16.23], [2.81, 0.0, 16.23], [2.81, 5.4, 16.23], [1.83, 9.42, 17.21], [3.79, 6.78, 17.21], [1.83, 1.38, 17.21], [3.79, 4.02, 17.21], [0.98, 6.78, 18.06], [4.64, 9.42, 18.06], [0.98, 4.02, 18.06], [4.64, 1.38, 18.06], [2.81, 2.7, 19.04], [2.81, 8.1, 19.04], [5.62, 5.4, 19.04], [5.62, 0.0, 19.04], [4.64, 4.02, 20.03], [0.98, 1.38, 20.03], [4.64, 6.78, 20.03], [0.98, 9.42, 20.03], [3.79, 1.38, 20.87], [1.83, 4.02, 20.87], [3.79, 9.42, 20.87], [1.83, 6.78, 20.87], [5.62, 8.1, 21.85], [5.62, 2.7, 21.85], [2.81, 0.0, 21.85], [2.81, 5.4, 21.85], [1.83, 9.42, 22.84], [3.79, 6.78, 22.84], [1.83, 1.38, 22.84], [3.79, 4.02, 22.84], [1.15, 6.66, 23.78], [4.77, 9.23, 23.84], [0.9, 3.94, 23.92], [4.66, 1.5, 23.56], [2.94, 2.51, 24.73], [2.74, 8.16, 24.58], [5.62, 5.44, 24.78], [0.07, 10.75, 24.78], [4.34, 4.3, 25.74], [0.99, 1.5, 25.72], [4.8, 6.95, 25.74], [2.76, 10.21, 25.52], [4.89, 1.75, 28.23], [2.17, 4.94, 28.33], [4.66, 9.35, 27.95], [1.48, 7.64, 28.41], [0.9, 8.91, 26.57], [0.99, 3.55, 26.77], [3.85, 0.66, 26.73], [2.7, 6.45, 26.66], [1.95, 10.22, 28.41], [4.16, 6.8, 28.73], [2.13, 2.21, 28.43], [5.24, 4.31, 28.61], [3.45, 0.75, 41.25], [0.64, 0.75, 38.79], [2.05, 10.2, 37.69], [2.05, 2.1, 37.69], [3.45, 0.75, 36.62], [0.64, 0.75, 34.42], [3.54, 0.71, 31.89], [2.1, 2.1, 31.05], [2.08, 10.2, 31.0], [0.79, 0.81, 29.69], [3.45, 6.15, 41.25], [0.64, 6.15, 38.79], [2.05, 4.8, 37.69], [2.05, 7.5, 37.69], [3.45, 6.15, 36.62], [0.64, 6.15, 34.42], [3.34, 6.19, 32.01], [1.93, 7.48, 30.98], [1.99, 4.79, 30.97], [0.48, 6.1, 29.75], [0.64, 3.45, 41.25], [3.45, 3.45, 38.79], [4.86, 2.1, 37.69], [4.86, 4.8, 37.69], [0.64, 3.45, 36.62], [3.46, 3.45, 34.42], [0.63, 3.45, 31.99], [4.77, 4.82, 31.14], [4.9, 2.14, 30.89], [3.46, 3.51, 29.74], [0.64, 8.85, 41.25], [3.45, 8.85, 38.79], [4.86, 7.5, 37.69], [4.86, 10.2, 37.69], [0.64, 8.85, 36.62], [3.46, 8.85, 34.42], [0.59, 8.9, 31.91], [4.89, 10.22, 30.73], [4.77, 7.55, 31.1], [3.36, 8.75, 29.64]], "relaxed_positions_A": [[1.2, 6.76, 6.75], [4.45, 9.42, 6.75], [1.19, 4.03, 6.75], [4.43, 1.35, 6.75], [2.81, 2.69, 7.72], [2.81, 8.1, 7.73], [0.16, 5.4, 7.64], [5.47, 10.8, 7.64], [4.7, 4.04, 8.55], [0.91, 1.36, 8.55], [4.72, 6.76, 8.55], [0.93, 9.44, 8.55], [3.75, 1.38, 9.6], [1.87, 4.01, 9.6], [3.76, 9.42, 9.6], [1.87, 6.78, 9.6], [0.0, 8.1, 10.51], [5.62, 2.7, 10.51], [2.78, 10.8, 10.57], [2.85, 5.4, 10.57], [1.8, 9.42, 11.54], [3.82, 6.78, 11.53], [1.8, 1.38, 11.54], [3.82, 4.02, 11.54], [0.98, 6.78, 12.44], [4.64, 9.42, 12.44], [0.98, 4.02, 12.44], [4.64, 1.38, 12.44], [2.81, 2.7, 13.42], [2.81, 8.1, 13.42], [5.62, 5.4, 13.42], [5.62, 0.0, 13.42], [4.64, 4.02, 14.4], [0.98, 1.38, 14.4], [4.64, 6.78, 14.4], [0.98, 9.42, 14.4], [3.79, 1.38, 15.25], [1.83, 4.02, 15.25], [3.79, 9.42, 15.25], [1.83, 6.78, 15.25], [5.62, 8.1, 16.23], [5.62, 2.7, 16.23], [2.81, 0.0, 16.23], [2.81, 5.4, 16.23], [1.83, 9.42, 17.21], [3.79, 6.78, 17.21], [1.83, 1.38, 17.21], [3.79, 4.02, 17.21], [0.98, 6.78, 18.06], [4.64, 9.42, 18.06], [0.98, 4.02, 18.06], [4.64, 1.38, 18.06], [2.81, 2.7, 19.04], [2.81, 8.1, 19.04], [5.62, 5.4, 19.04], [5.62, 0.0, 19.04], [4.64, 4.02, 20.03], [0.98, 1.38, 20.03], [4.64, 6.78, 20.03], [0.98, 9.42, 20.03], [3.79, 1.38, 20.87], [1.83, 4.02, 20.87], [3.79, 9.42, 20.87], [1.83, 6.78, 20.87], [5.62, 8.1, 21.85], [5.62, 2.7, 21.85], [2.81, 0.0, 21.85], [2.81, 5.4, 21.85], [1.83, 9.42, 22.84], [3.79, 6.78, 22.84], [1.83, 1.38, 22.84], [3.79, 4.02, 22.84], [1.1, 6.72, 23.7], [4.78, 9.21, 23.82], [0.97, 3.96, 23.87], [4.64, 1.47, 23.54], [2.93, 2.48, 24.69], [2.71, 8.17, 24.61], [5.63, 5.44, 24.71], [0.05, 10.69, 24.81], [4.38, 4.19, 25.61], [0.97, 1.4, 25.73], [4.72, 6.94, 25.61], [2.77, 10.26, 25.49], [4.68, 1.83, 28.17], [2.18, 4.96, 28.3], [5.09, 9.86, 28.4], [1.58, 7.64, 28.37], [0.81, 8.91, 26.66], [0.89, 3.5, 26.75], [3.75, 0.71, 26.72], [2.65, 6.28, 26.56], [2.21, 10.25, 28.4], [4.4, 7.13, 28.47], [1.9, 2.21, 28.41], [5.09, 4.45, 28.44], [3.39, 0.7, 41.29], [0.59, 0.69, 38.83], [1.99, 10.14, 37.73], [1.99, 2.04, 37.73], [3.4, 0.69, 36.66], [0.59, 0.69, 34.46], [3.45, 0.7, 31.89], [2.04, 2.03, 30.97], [2.01, 10.14, 30.99], [0.67, 0.64, 29.64], [3.39, 6.1, 41.29], [0.59, 6.09, 38.83], [1.99, 4.74, 37.73], [1.99, 7.44, 37.73], [3.4, 6.09, 36.66], [0.59, 6.09, 34.46], [3.34, 6.09, 31.92], [1.98, 7.44, 30.94], [1.95, 4.73, 30.9], [0.48, 6.1, 29.68], [0.58, 3.4, 41.29], [3.4, 3.39, 38.83], [4.8, 2.04, 37.73], [4.8, 4.74, 37.73], [0.58, 3.39, 36.66], [3.4, 3.39, 34.46], [0.59, 3.37, 31.87], [4.74, 4.74, 31.01], [4.85, 2.04, 30.83], [3.42, 3.41, 29.65], [0.58, 8.8, 41.29], [3.4, 8.79, 38.83], [4.8, 7.44, 37.73], [4.8, 10.14, 37.73], [0.58, 8.79, 36.66], [3.4, 8.79, 34.46], [0.6, 8.79, 31.93], [4.83, 10.15, 30.95], [4.8, 7.45, 31.03], [3.42, 8.77, 29.67]], "largest_force_eV_per_A": 0.025}, "notes_on_the_results": {"known_limit": "Against measurements of liquid metals on crystals with a gap, this method's works of separation did worse than predicting no change. They are those of ideal, clean faces, and can be many times the measured ones, above all on diamond, SiC and nitrides. Our DFT code often warns that a k-mesh, which is shifted off Γ, lacks the crystal's symmetry. For 107 bulk crystals with that warning, the HSE06 gaps were within 0.1 eV of VASP's. Its effect on the slabs is untested. ", "warnings": ["The joined cell has rearranged, moving an atom of F in AgAuF₄ by 2.3 Å, and another search could end elsewhere.", "The crystals have begun to react or mix, and the values include that. These atoms have lost at least half of their shortest bonds to their own crystal, and are bonded to the other: 5 F of AgAuF₄ (from Au to Y)."]}, "run_times": ["structure search with the learned potential PET-MAD and D3 (136 atoms): 654 s on 16 vCPUs (AMD EPYC).", "r²SCAN+rVV10 potentials and edges of a bulk crystal in our DFT code (12 atoms): 5 s on 16 vCPUs (AMD EPYC).", "HSE06 band edges of a bulk crystal in our DFT code (12 atoms): 8 s on 16 vCPUs (AMD EPYC).", "r²SCAN+rVV10 relaxation of a slab in our DFT code, 3 runs (40 to 136 atoms): 21 to 875 s each on 16 vCPUs (Intel Xeon).", "r²SCAN+rVV10 single point of a slab in our DFT code, 3 runs (40 to 136 atoms): 75 to 780 s each on 16 vCPUs (Intel Xeon)."]}